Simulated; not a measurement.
{"series": "Wet etching by water, helped by H₃PO₄, with 3 further water molecules: Si–SiH₃, with OH or SiH₃ on the centre", "what_changes": "the number of SiH₃ groups on the centre", "about": "These values are gathered from the members' own records, and the series may have further members that aren't given here. A pair of members is compared in the methods that have both. The methods disagree on it if two put it in opposite orders, each by more than any stated margin, and it's otherwise too close to tell if one is within that margin. Signs are counted likewise. A percentage is null where the mean size is within the margin. Agreement between methods doesn't show that they're right.", "quantities": [{"quantity": "the free-energy barrier at 25 °C, in kJ/mol, as the largest rise from the separate reactants, their complex or an intermediate", "methods_and_checks": ["Each cluster is a free molecule, whose name gives the bond that breaks after a dash, or as atoms 1 and 2 of its SMILES, and one step's rate isn't a film's etch rate. The functionals' values are def2-TZVPD single points by PySCF 2.15.1, in SMD water unless another continuum is named, on B3LYP-D4's structures, which a learned potential proposed, and with B3LYP-D4's vibrations. Any CCSD(T) is Psi4 1.11's DLPNO, with MP2's correction to the basis limit and ωB97M-V's solvation. The separate reactants are the cluster alone, and the etchant with its waters, each at 1 mol/L but for water, which is pure. Every method's barrier is along the path whose top is the lowest found by ωB97M-V, though it may start from a minimum beside that path, and every method's highest free energy is on that same path, which needn't be the lowest by the other methods. These calculations missed their check against measurements. ωB97M-V's barriers are 13 kJ/mol (17%) off on average for molecules in water, and order 49 of 53 clearly different pairs rightly, but its differences are about as far off as the measured ones are large. Against films' etch rates it's 27 kJ/mol (30%) off for Si, Ge and their compounds, and 44 (54%) too low for metals' oxides. It orders only 24 of 35 clear pairs of films rightly, and wrongly makes nitride faster than silica in dilute HF, and Ge slower than Si in H₂O₂.", "Water's own path also runs in such a bath, so a barrier above water's doesn't mean that this etchant slows the step."], "members": [{"member": "Si(OH)₃–SiH₃", "note": "Associative.", "ωB97M-V": 100.8, "PBE0-D3(BJ)": 97.7, "r²SCAN-D4": 95.1, "LC-ωPBE-D3(BJ)": 114.3, "ωB97M-V in C-PCM": 104.3}, {"member": "Si(SiH₃)(OH)₂–SiH₃", "note": "Direct.", "ωB97M-V": 93.5, "PBE0-D3(BJ)": 90.0, "r²SCAN-D4": 87.4, "LC-ωPBE-D3(BJ)": 106.3, "ωB97M-V in C-PCM": 100.7}, {"member": "Si(SiH₃)₂(OH)–SiH₃", "note": "Direct. Its record lists a doubt.", "ωB97M-V": 124.7, "PBE0-D3(BJ)": 120.1, "r²SCAN-D4": 118.9, "LC-ωPBE-D3(BJ)": 135.8, "ωB97M-V in C-PCM": 129.4}, {"member": "Si(SiH₃)₃–SiH₃", "note": "Associative.", "ωB97M-V": 173.4, "PBE0-D3(BJ)": 164.9, "r²SCAN-D4": 164.9, "LC-ωPBE-D3(BJ)": 182.3, "ωB97M-V in C-PCM": 189.0}], "agreement": {"margin": 4.0, "all methods": {"on_each_member's_sign": {"agree": 4, "disagree": 0}, "on_each_pair's_order": {"agree": 5, "disagree": 0, "too_close_to_tell": 1}}, "PBE0-D3(BJ) against ωB97M-V": {"on_each_member's_sign": {"agree": 4, "disagree": 0}, "on_each_pair's_order": {"agree": 6, "disagree": 0}, "mean_difference": -4.93, "mean_absolute_difference_as_percent_of_the_mean_size": 4.0, "mean_absolute_difference_in_changes_between_members_as_percent_of_their_mean_size": 6.6}, "r²SCAN-D4 against ωB97M-V": {"on_each_member's_sign": {"agree": 4, "disagree": 0}, "on_each_pair's_order": {"agree": 6, "disagree": 0}, "mean_difference": -6.52, "mean_absolute_difference_as_percent_of_the_mean_size": 5.3, "mean_absolute_difference_in_changes_between_members_as_percent_of_their_mean_size": 3.3}, "LC-ωPBE-D3(BJ) against ωB97M-V": {"on_each_member's_sign": {"agree": 4, "disagree": 0}, "on_each_pair's_order": {"agree": 6, "disagree": 0}, "mean_difference": 11.6, "mean_absolute_difference_as_percent_of_the_mean_size": 9.4, "mean_absolute_difference_in_changes_between_members_as_percent_of_their_mean_size": 5.9}, "ωB97M-V in C-PCM against ωB97M-V": {"on_each_member's_sign": {"agree": 4, "disagree": 0}, "on_each_pair's_order": {"agree": 5, "disagree": 0, "too_close_to_tell": 1}, "mean_difference": 7.75, "mean_absolute_difference_as_percent_of_the_mean_size": 6.3, "mean_absolute_difference_in_changes_between_members_as_percent_of_their_mean_size": 14.7}}}, {"quantity": "the path's highest free energy above the separate reactants at 25 °C, in kJ/mol", "methods_and_checks": ["Each cluster is a free molecule, whose name gives the bond that breaks after a dash, or as atoms 1 and 2 of its SMILES, and one step's rate isn't a film's etch rate. The functionals' values are def2-TZVPD single points by PySCF 2.15.1, in SMD water unless another continuum is named, on B3LYP-D4's structures, which a learned potential proposed, and with B3LYP-D4's vibrations. Any CCSD(T) is Psi4 1.11's DLPNO, with MP2's correction to the basis limit and ωB97M-V's solvation. The separate reactants are the cluster alone, and the etchant with its waters, each at 1 mol/L but for water, which is pure. Every method's barrier is along the path whose top is the lowest found by ωB97M-V, though it may start from a minimum beside that path, and every method's highest free energy is on that same path, which needn't be the lowest by the other methods. These calculations missed their check against measurements. ωB97M-V's barriers are 13 kJ/mol (17%) off on average for molecules in water, and order 49 of 53 clearly different pairs rightly, but its differences are about as far off as the measured ones are large. Against films' etch rates it's 27 kJ/mol (30%) off for Si, Ge and their compounds, and 44 (54%) too low for metals' oxides. It orders only 24 of 35 clear pairs of films rightly, and wrongly makes nitride faster than silica in dilute HF, and Ge slower than Si in H₂O₂.", "Water's own path also runs in such a bath, so a barrier above water's doesn't mean that this etchant slows the step."], "members": [{"member": "Si(OH)₃–SiH₃", "ωB97M-V": 100.8, "PBE0-D3(BJ)": 97.7, "r²SCAN-D4": 95.1, "LC-ωPBE-D3(BJ)": 114.3, "ωB97M-V in C-PCM": 104.3}, {"member": "Si(SiH₃)(OH)₂–SiH₃", "ωB97M-V": 93.5, "PBE0-D3(BJ)": 90.0, "r²SCAN-D4": 87.4, "LC-ωPBE-D3(BJ)": 106.3, "ωB97M-V in C-PCM": 100.7}, {"member": "Si(SiH₃)₂(OH)–SiH₃", "ωB97M-V": 124.7, "PBE0-D3(BJ)": 120.1, "r²SCAN-D4": 118.9, "LC-ωPBE-D3(BJ)": 135.8, "ωB97M-V in C-PCM": 129.4}, {"member": "Si(SiH₃)₃–SiH₃", "ωB97M-V": 173.4, "PBE0-D3(BJ)": 164.9, "r²SCAN-D4": 164.9, "LC-ωPBE-D3(BJ)": 182.3, "ωB97M-V in C-PCM": 189.0}], "agreement": {"margin": 4.0, "all methods": {"on_each_member's_sign": {"agree": 4, "disagree": 0}, "on_each_pair's_order": {"agree": 5, "disagree": 0, "too_close_to_tell": 1}}, "PBE0-D3(BJ) against ωB97M-V": {"on_each_member's_sign": {"agree": 4, "disagree": 0}, "on_each_pair's_order": {"agree": 6, "disagree": 0}, "mean_difference": -4.93, "mean_absolute_difference_as_percent_of_the_mean_size": 4.0, "mean_absolute_difference_in_changes_between_members_as_percent_of_their_mean_size": 6.6}, "r²SCAN-D4 against ωB97M-V": {"on_each_member's_sign": {"agree": 4, "disagree": 0}, "on_each_pair's_order": {"agree": 6, "disagree": 0}, "mean_difference": -6.52, "mean_absolute_difference_as_percent_of_the_mean_size": 5.3, "mean_absolute_difference_in_changes_between_members_as_percent_of_their_mean_size": 3.3}, "LC-ωPBE-D3(BJ) against ωB97M-V": {"on_each_member's_sign": {"agree": 4, "disagree": 0}, "on_each_pair's_order": {"agree": 6, "disagree": 0}, "mean_difference": 11.6, "mean_absolute_difference_as_percent_of_the_mean_size": 9.4, "mean_absolute_difference_in_changes_between_members_as_percent_of_their_mean_size": 5.9}, "ωB97M-V in C-PCM against ωB97M-V": {"on_each_member's_sign": {"agree": 4, "disagree": 0}, "on_each_pair's_order": {"agree": 5, "disagree": 0, "too_close_to_tell": 1}, "mean_difference": 7.75, "mean_absolute_difference_as_percent_of_the_mean_size": 6.3, "mean_absolute_difference_in_changes_between_members_as_percent_of_their_mean_size": 14.7}}}]}